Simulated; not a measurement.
{"formula": "Fr2AgBi", "space_group": "Cmcm", "property": "band gap", "method": {"name": "HSE06, without phonons or spin–orbit coupling, but for the values that name the coupling", "program": "dft", "known_error": "In our tests on 56 compounds of Tl, Pb or Bi, HSE06 without spin–orbit coupling missed the measured gap by 0.5 eV on average, and was usually too wide."}, "notes": ["The change that spin–orbit coupling makes to the gap is from HSE06 made self-consistent with it.", "In our tests on 16 gaps under 4 eV, HSE06 with the coupling was 0.2 eV narrower than measured on average, and it can be 1 eV narrower in an ionic crystal.", "The remaining notes are on the crystal's structure and ground state.", "Nearly all the compounds of Fr from which the hull is built are copies of like elements' compounds, so a missing competing phase is likelier than usual."], "values": {"band_gap_eV": 0.96, "gap_type": "direct", "valence_top_at": "Γ", "conduction_bottom_at": "Γ", "least_direct_gap_eV": 0.96, "band_gap_with_spin_orbit_eV": 0.68, "gap_type_with_spin_orbit": "indirect", "least_direct_gap_with_spin_orbit_eV": 0.95}, "structure": {"cell": {"a": 11.961, "b": 8.454, "c": 7.02}, "sites": [["Fr", "8g", 0.1691, 0.3356, 0.25], ["Ag", "4a", 0, 0, 0], ["Bi", "4c", 0, 0.7474, 0.25]], "relaxed_in": "r²SCAN+rVV10", "starting_structure": "a guess, made by putting other elements into another crystal's structure, with its cell estimated from like compounds, by learned potentials and a fit to DFT's volumes"}, "ground_state": {"method": "r²SCAN+rVV10", "program": "dft", "energy_above_hull_meV_per_atom": 0, "band_gap_eV": 0.79, "band_gap_with_spin_orbit_eV": 0.61, "magnetic_order": "none"}, "notes_on_the_results": {"notes": ["The coupling changes the ground state's gap by at most a third, and on average narrows its direct gaps by under a third of the least one, so the bands are taken not to be inverted by it."]}, "run_times": {"this_property": ["HSE06 single point with band energies, 2 runs (8 atoms): 38 s (3×3×3 k-mesh, bands at 6 k-points) and 59 s (60 k-points, bands at 5 k-points) on 32 vCPUs (Intel Xeon).", "HSE06+SOC single point with band energies (8 atoms, 3×3×3 k-mesh, bands at 1 k-point): 98 min on 16 vCPUs (Intel Xeon).", "Together these used 27 vCPU-hours."]}}